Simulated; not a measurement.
{"material": "Pnma PtGe(001) on F-43m AlAs(100)", "family": "metals on semiconductors and insulators", "design": {"substrate": "AlAs", "film": "PtGe", "fit": 1}, "method": "One abrupt interface between two stoichiometric slabs in vacuum, at 0 K, with the film strained to the substrate. Indices are on the axes of each space group's standard setting. Each crystal was relaxed beforehand in r²SCAN+rVV10 in VASP. The learned potential PET-MAD ranked its faces and endings, and with D3 chose the arrangement, and but for magnetic metals and some other magnets set the film's thinning and inner displacements and each slab's far face, which DFT holds as they are. r²SCAN+rVV10 in our DFT code (PAW, 480 eV, dipole correction) relaxed up to 6 Å on each side of the interface, and the same atoms of each slab alone, for up to three pairs of endings. The values are those of the pair with the highest work of separation less the cost of its two cuts, which is the potential's less what the bare slabs gain in DFT. Band edges are those of the unstrained bulk crystals in HSE06, plus any spin–orbit shift from r²SCAN in VASP, lined up by the atoms' potentials in each slab's middle, and followed to the interface along any field there.", "check_against_measurements": {"summary": "The barriers were compared with published measurements on 249 pairs, whatever face was measured and with a pair's two barriers related by its measured gap, and were 0.45 eV off for electrons and 0.53 for holes (root mean square), with the largest misses on wide gaps. Their differences between two substrates under one metal beat predicting none, though for electrons only narrowly without the gaps of over 5 eV, but those between two metals on one substrate didn't: they were 0.44 eV off against 0.38, though 70% of those measured at 0.2 eV or more had the right sign. The works were compared with those of 62 pairs, mostly from liquid drops on ceramics or glass and then raised by 28% (the median by which the solid metals' calculated surface energies exceed their liquids' measured surface tensions), and were 0.76 J/m² too high on average, most of all on nitrides, SiC and diamond, and their differences were worse than predicting none (1.04 against 0.54 J/m²). The dipole is unchecked. Where two metals' barriers were calculated to differ by 0.65 eV or more, the measured difference was typically a third of that, so a ranking of metals is the calculation's, and may not hold in real contacts. The 25 electron barriers that were calculated at 0.6 eV or less, with 1.5 eV or more for holes, were 0.5 eV too low on average. About a fifth of the library was added after this comparison: most of its magnets, ordered alloys and semimetals, every crystal of over 24 atoms, and those with Pr, Nd or a noble gas. Eleven electron barriers with those metals, seven of them Cr's, were then 0.77 eV off, or 0.43 without Cr on BN, which was 2.2 eV too low. Three more were stopped unfinished.", "properties": {"electron barrier": {"bar": "missed, with an error in a change of substrate of 0.63 eV, against a bar of 0.40 and 1.31 for predicting no change", "least_change_taken_as_resolved": "0.65 eV"}, "hole barrier": {"bar": "missed, with an error in a change of substrate of 0.80 eV, against a bar of 0.40 and 1.71 for predicting no change", "least_change_taken_as_resolved": "0.8 eV"}}, "failed": {"a barrier's change between two metals on one substrate": "an error of 0.44 eV, against a bar of 0.40 and 0.38 for predicting no change", "work of separation": "an error in a change of 1.04 J/m², against a bar of 0.45 and 0.54 for predicting no change"}}, "known_limit": "Against measurements of liquid metals on crystals with a gap, this method's works of separation did worse than predicting no change. They are those of ideal, clean faces, and can be many times the measured ones, above all on diamond, SiC and nitrides. Our DFT code often warns that a k-mesh, which is shifted off Γ, lacks the crystal's symmetry. For 107 bulk crystals with that warning, the HSE06 gaps were within 0.1 eV of VASP's. Its effect on the slabs is untested.", "warnings": ["Nothing tests how far the two crystals would react in time, or whether this interface could be grown. Other faces, endings or oxygen contents can give very different values."], "caution": "Some of these results are doubtful; see the notes after them.", "substrate": {"formula": "AlAs", "space_group": "F-43m", "lattice_lengths_A": [5.667, 5.667, 5.667], "face": "(100)", "cells_in_the_ending": 2, "outer_planes_before_relaxing": "Al, As₂ at 1.4 Å, Al₂ at 2.8 Å", "on_the_relaxed_bare_face": "each element's outermost atom lies at a depth of 0.0 Å for As and 0.1 Å for Al", "hse06_gap_eV": 1.98, "r2scan_rvv10_gap_without_spin_orbit_coupling_eV": 1.76, "spin_orbit_coupling_included": true, "bare_ionisation_energy_eV": 5.73, "bare_electron_affinity_eV": 3.75}, "film": {"formula": "PtGe", "space_group": "Pnma", "lattice_lengths_A": [5.757, 3.713, 6.092], "face": "(001)", "cells_in_the_ending": 1, "outer_planes_before_relaxing": "Ge, Pt at 0.6 Å, Pt at 1.3 Å, Ge at 2.0 Å", "on_the_relaxed_bare_face": "each element's outermost atom lies at a depth of 0.0 Å for Ge and 1.0 Å for Pt", "note": "The lattice lengths are the unstrained crystal's, and the bare levels the strained film's.", "bare_work_function_eV": 4.77}, "fit": "3 cells of PtGe(001) on 4 of AlAs(100), with [100] along [001], in 64.2 Å² and 104 atoms; the film is strained by +1.8% and −1.6% in the plane and +0.2% along its normal", "values": {"electron_barrier_eV": 0.96, "hole_barrier_eV": 1.02, "work_of_separation_J_per_m2": 1.75, "shortest_distance_across_A": 2.4, "interface_dipole_eV": 0.07}, "standard_errors": {}, "definitions": {"electron_barrier_eV": "The substrate's conduction edge less the Fermi level.", "hole_barrier_eV": "The Fermi level less the substrate's valence edge.", "work_of_separation_J_per_m2": "The energy to part the interface into two relaxed slabs, with the film still strained.", "shortest_distance_across_A": "The shortest distance between an atom of the substrate and one of the film.", "interface_dipole_eV": "How far joining raises the film's levels against the substrate's, from where a common vacuum level puts them."}, "search": ["the learned potential PET-MAD, with D3's dispersion, relaxed 32 placings of 2 pairs of endings, and has a work of separation of 1.65 J/m² for this one", "AlAs(100) is made neutral by a partly filled outer plane, and ends, before relaxing and in 2 cells of its face, in Al, As₂ at 1.4 Å, Al₂ at 2.8 Å", "PtGe ends, before relaxing and in one cell of its face, in Ge, Pt at 0.6 Å, Pt at 1.3 Å, Ge at 2.0 Å"], "other_endings": ["in the same DFT with AlAs ending in As, Al₂ at 1.4 Å, As₂ at 2.8 Å, which ranks 0.18 J/m² behind: electron barrier 0.95 eV, hole barrier 1.03 eV, dipole −0.86 eV and work of separation 1.88 J/m², with a bare ionisation energy of 6.67 eV for AlAs and Pt–As nearest across (its joined cell's furthest atom, of Pt, moved 0.95 Å; less sure, for states deep in a bare slab's gap)"], "bonding": "shortest distance across 2.40 Å (Pt–Al, the film's atom first); contacts within 1.17 times their covalent radii and 0.7 Å of both atoms' shortest: Pt–Al 6.2 per nm² at 2.40–2.90 Å, Ge–As 4.7 per nm² at 2.44–2.46 Å, Ge–Al 1.6 per nm² at 2.55 Å, Pt–As 1.6 per nm² at 2.61 Å", "structure": {"cell_A": [[4.007, 4.007, 0.0], [-8.015, 8.015, 0.0], [0.0, 0.0, 44.8]], "symbols": "Al As As Al Al As As Al Al As As Al Al As As Al Al As As Al Al As As Al Al As As Al Al As As Al Al As As Al Al As As Al Al As As Al Al As As Al Al As As Al Al As As Al Ge Pt Pt Ge Ge Pt Pt Ge Ge Pt Pt Ge Ge Pt Pt Ge Ge Pt Pt Ge Ge Pt Pt Ge Ge Pt Pt Ge Ge Pt Pt Ge Ge Pt Pt Ge Ge Pt Pt Ge Ge Pt Pt Ge Ge Pt Pt Ge", "substrate_atoms": 56, "positions_from_the_learned_potential_A": [[-2.0, 6.01, 7.4], [-2.0, 3.73, 7.23], [2.0, 4.29, 7.23], [0.0, 8.01, 8.7], [-0.0, 4.0, 8.7], [-0.02, 6.01, 10.15], [0.01, 2.0, 10.15], [-2.0, 6.01, 11.56], [2.0, 6.01, 11.56], [-2.0, 4.01, 12.98], [2.0, 4.01, 12.98], [-0.0, 0.0, 14.39], [0.0, 4.01, 14.39], [-0.0, 6.01, 15.81], [0.0, 2.0, 15.81], [-2.0, 6.01, 17.23], [-2.0, 2.0, 17.23], [-2.0, 4.01, 18.64], [2.0, 4.01, 18.64], [4.0, 4.01, 20.08], [0.0, 3.97, 20.06], [0.07, 5.98, 21.45], [0.01, 1.98, 21.53], [1.99, 2.01, 22.99], [2.02, 5.94, 22.97], [-2.14, 4.14, 24.05], [1.96, 3.94, 24.49], [-0.24, 4.38, 25.5], [-6.01, 10.02, 7.4], [-6.01, 7.74, 7.23], [-2.0, 8.3, 7.23], [-4.01, 12.02, 8.7], [-4.01, 8.01, 8.7], [-4.02, 10.02, 10.15], [-3.99, 6.01, 10.15], [-6.01, 10.02, 11.56], [-6.01, 6.01, 11.56], [-6.01, 8.01, 12.98], [-2.0, 8.01, 12.98], [-4.01, 4.01, 14.39], [-4.01, 8.01, 14.39], [-4.01, 10.02, 15.81], [-4.01, 6.01, 15.81], [-6.01, 10.02, 17.23], [-6.01, 6.01, 17.23], [-6.01, 8.01, 18.64], [-2.0, 8.01, 18.64], [-4.0, 4.0, 20.04], [-4.02, 8.07, 20.03], [-4.04, 10.02, 21.52], [-4.04, 6.06, 21.38], [-2.01, 6.1, 22.7], [-5.99, 6.02, 22.85], [-5.93, 7.96, 24.33], [-1.87, 8.02, 24.22], [-3.85, 7.63, 25.56], [-0.98, 4.98, 37.57], [-1.17, 7.46, 36.79], [-3.13, 5.5, 36.37], [-2.98, 2.98, 35.74], [-1.91, 6.72, 34.54], [-1.77, 4.19, 33.9], [0.23, 6.2, 33.27], [-3.88, 4.74, 32.62], [-1.0, 4.93, 31.51], [-1.19, 7.62, 30.77], [-3.05, 5.49, 30.25], [0.97, 6.94, 29.58], [-1.75, 6.8, 28.29], [-1.71, 4.24, 28.0], [0.46, 6.06, 27.18], [-3.9, 4.09, 25.8], [-3.65, 7.65, 37.57], [-3.84, 10.14, 36.79], [-5.8, 8.18, 36.37], [-5.65, 5.65, 35.74], [-4.59, 9.39, 34.54], [-4.44, 6.86, 33.9], [-2.45, 8.87, 33.27], [-6.55, 7.42, 32.62], [-3.67, 7.61, 31.48], [-3.76, 10.15, 30.72], [-5.8, 8.16, 30.3], [-5.48, 5.8, 29.4], [-4.64, 9.44, 28.33], [-3.91, 6.02, 27.34], [-2.54, 9.01, 27.23], [-6.94, 7.36, 26.5], [1.69, 2.31, 37.57], [1.5, 4.79, 36.79], [-0.46, 2.83, 36.37], [-0.31, 0.31, 35.74], [0.76, 4.05, 34.54], [0.9, 1.51, 33.9], [2.9, 3.53, 33.27], [-1.21, 2.07, 32.62], [1.71, 2.27, 31.52], [1.49, 4.83, 30.91], [-0.43, 2.7, 30.29], [3.53, 4.2, 29.48], [0.73, 3.97, 28.54], [0.98, 1.4, 27.93], [2.66, 3.82, 27.02], [-1.02, 2.23, 26.59]], "relaxed_positions_A": [[-2.0, 6.01, 7.4], [-2.0, 3.73, 7.23], [2.0, 4.29, 7.23], [0.0, 8.01, 8.7], [-0.0, 4.0, 8.7], [-0.02, 6.01, 10.15], [0.01, 2.0, 10.15], [-2.0, 6.01, 11.56], [2.0, 6.01, 11.56], [-2.0, 4.01, 12.98], [2.0, 4.01, 12.98], [0.0, 0.0, 14.39], [0.0, 4.01, 14.39], [0.0, 6.01, 15.81], [0.0, 2.0, 15.81], [-2.0, 6.01, 17.23], [-2.0, 2.0, 17.23], [-2.0, 4.01, 18.64], [2.0, 4.01, 18.64], [4.01, 4.0, 20.08], [0.0, 3.96, 20.07], [0.07, 5.98, 21.45], [0.04, 1.97, 21.54], [2.01, 1.99, 23.03], [2.04, 5.91, 22.96], [-2.1, 4.11, 24.01], [1.95, 3.94, 24.5], [-0.23, 4.43, 25.53], [-6.01, 10.02, 7.4], [-6.01, 7.74, 7.23], [-2.0, 8.3, 7.23], [-4.01, 12.02, 8.7], [-4.01, 8.01, 8.7], [-4.02, 10.02, 10.15], [-3.99, 6.01, 10.15], [-6.01, 10.02, 11.56], [-6.01, 6.01, 11.56], [-6.01, 8.01, 12.98], [-2.0, 8.01, 12.98], [-4.01, 4.01, 14.39], [-4.01, 8.01, 14.39], [-4.01, 10.02, 15.81], [-4.01, 6.01, 15.81], [-6.01, 10.02, 17.23], [-6.01, 6.01, 17.23], [-6.01, 8.01, 18.64], [-2.0, 8.01, 18.64], [-4.0, 3.99, 20.05], [-4.02, 8.06, 20.04], [-4.03, 10.02, 21.53], [-4.07, 6.04, 21.4], [-2.02, 6.09, 22.68], [-6.01, 6.01, 22.91], [-5.84, 7.94, 24.39], [-1.98, 7.98, 24.26], [-3.86, 7.55, 25.84], [-1.0, 5.06, 37.58], [-1.19, 7.54, 36.79], [-3.16, 5.58, 36.37], [-3.01, 3.06, 35.74], [-1.94, 6.8, 34.54], [-1.8, 4.26, 33.9], [0.2, 6.28, 33.27], [-3.91, 4.82, 32.62], [-1.04, 5.02, 31.51], [-1.15, 7.72, 30.82], [-3.05, 5.63, 30.19], [0.91, 6.99, 29.57], [-1.86, 6.91, 28.25], [-1.71, 4.31, 28.03], [0.38, 6.14, 27.18], [-3.93, 4.0, 25.61], [-3.67, 7.73, 37.58], [-3.86, 10.21, 36.79], [-5.83, 8.25, 36.37], [-5.68, 5.73, 35.74], [-4.61, 9.47, 34.54], [-4.47, 6.93, 33.9], [-2.47, 8.95, 33.27], [-6.58, 7.49, 32.62], [-3.67, 7.69, 31.48], [-3.74, 10.24, 30.74], [-5.77, 8.27, 30.27], [-5.51, 5.87, 29.43], [-4.7, 9.5, 28.31], [-3.95, 5.69, 27.35], [-2.59, 9.15, 27.24], [-7.04, 7.44, 26.47], [1.67, 2.39, 37.58], [1.48, 4.87, 36.79], [-0.49, 2.91, 36.37], [-0.33, 0.39, 35.74], [0.73, 4.13, 34.54], [0.88, 1.59, 33.9], [2.87, 3.6, 33.27], [-1.24, 2.15, 32.62], [1.65, 2.34, 31.52], [1.51, 4.9, 30.92], [-0.49, 2.84, 30.28], [3.55, 4.28, 29.52], [0.73, 4.05, 28.56], [0.93, 1.47, 27.91], [2.62, 3.87, 27.02], [-1.11, 2.3, 26.63]], "largest_force_eV_per_A": 0.011}, "notes_on_the_results": {"warnings": ["AlAs's bare levels, and so the dipole, are those of its partly filled plane, and may be far from a real surface's. So may the line-up, where the crystals hardly bond.", "The joined cell has rearranged, moving an atom of Pt in PtGe by 1.4 Å, and another search could end elsewhere.", "The crystals have begun to react or mix, and the values include that. These atoms have lost at least half of their shortest bonds to their own crystal, and are bonded to the other: 1 Ge of PtGe (from Pt to As).", "Alone, the slab of AlAs has rearranged, moving an atom of Al by 1.4 Å. Its bare levels are that slab's, and the work is measured against it."]}, "run_times": ["structure search with the learned potential PET-MAD and D3 (104 atoms): 235 s on 16 vCPUs (Intel Xeon).", "r²SCAN+rVV10 potentials and edges of a bulk crystal in our DFT code (2 atoms): 4 s on 16 vCPUs (AMD EPYC).", "HSE06 band edges of a bulk crystal in our DFT code (2 atoms): 6 s on 16 vCPUs (AMD EPYC).", "r²SCAN+rVV10 relaxation of a slab in our DFT code, 5 runs (48 to 104 atoms): 77 to 501 s each on 16 vCPUs (AMD EPYC, Intel Xeon).", "r²SCAN+rVV10 single point of a slab in our DFT code, 5 runs (48 to 104 atoms): 86 to 385 s each on 16 vCPUs (Intel Xeon)."]}